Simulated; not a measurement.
{"series": "Ordered monolayers: R = dodecyl; R–PO(OH)₂ → RPO₃* + H₂", "what_changes": "the face", "about": "These values are gathered from the members' own records, and the series may have further members that aren't given here. A pair of members is compared in the methods that have both. The methods disagree on it if two put it in opposite orders, each by more than any stated margin, and it's otherwise too close to tell if one is within that margin. Signs are counted likewise. A percentage is null where the mean size is within the margin. Agreement between methods doesn't show that they're right.", "quantities": [{"quantity": "the energy of the equation, per molecule, in eV"}, {"quantity": "the change of work function, in eV", "methods_and_checks": ["Plane-wave PAW DFT in VASP 6.6.1, at 0 K with no vibrations. rev-vdW-DF2 relaxed the structures, and r²SCAN+rVV10, optB88-vdW and BEEF-vdW are single points on those. Each member's value is that of its density nearest to close packing, of up to three, leaving out any so crowded that a sparser layer is over 0.1 eV lower per molecule and lower even per area, and if possible any with an unbound molecule. Its note gives that density, which also moves its values. These calculations missed our marks against measured monolayers, as their changes of work function are off by 69 to 87%, mostly too negative, and their energies are unchecked. A second, harder search of 55 random layers found a packing over 0.1 eV lower for 3 of them, by up to 0.3 eV (16%). It moved their changes of work function, which depend strongly on the packing, by about 0.14 eV (12%) on average, and by up to 1.6 eV."], "members": [{"member": "bare Ag(111)", "note": "At 3.47 molecules per nm².", "rev-vdW-DF2": 0.11, "r²SCAN+rVV10": 0.26, "optB88-vdW": 0.16, "BEEF-vdW": 0.39}, {"member": "bare Al(111)", "note": "At 4.84 molecules per nm². This slab is thin: in single points with six more planes, three layers bound 0.05 to 0.14 eV (3 to 4%) more weakly, and their changes of work function were up to 0.1 eV (8%) more negative. The molecules have pulled 1 Al a cell out of the face, so they may go on to etch it.", "rev-vdW-DF2": -1.8, "r²SCAN+rVV10": -1.88, "optB88-vdW": -1.75, "BEEF-vdW": -1.74}, {"member": "bare Au(111)", "note": "At 4.58 molecules per nm².", "rev-vdW-DF2": -0.06, "r²SCAN+rVV10": 0.29, "optB88-vdW": 0.03, "BEEF-vdW": 0.29}, {"member": "bare Co(0001)", "note": "At 4.76 molecules per nm².", "rev-vdW-DF2": -1.86, "r²SCAN+rVV10": -1.87, "optB88-vdW": -1.78, "BEEF-vdW": -1.59}, {"member": "bare Cu(100)", "note": "At 3.94 molecules per nm².", "rev-vdW-DF2": -0.08, "r²SCAN+rVV10": -0.01, "optB88-vdW": 0.0, "BEEF-vdW": 0.18}, {"member": "bare Cu(111)", "note": "At 4.55 molecules per nm².", "rev-vdW-DF2": -1.17, "r²SCAN+rVV10": -1.16, "optB88-vdW": -1.13, "BEEF-vdW": -0.93}, {"member": "bare Ir(111)", "note": "At 4.49 molecules per nm². ", "rev-vdW-DF2": -1.85, "r²SCAN+rVV10": -1.73, "optB88-vdW": -1.77, "BEEF-vdW": -1.62}, {"member": "bare Mo(110)", "note": "At 4.77 molecules per nm².", "rev-vdW-DF2": -1.32, "r²SCAN+rVV10": -1.28, "optB88-vdW": -1.25, "BEEF-vdW": -1.11}, {"member": "bare Ni(111)", "note": "At 4.81 molecules per nm².", "rev-vdW-DF2": -1.23, "r²SCAN+rVV10": -0.96, "optB88-vdW": -1.13, "BEEF-vdW": -0.98}, {"member": "bare NiAl(110)", "note": "At 4.33 molecules per nm².", "rev-vdW-DF2": -2.05, "r²SCAN+rVV10": -2.2, "optB88-vdW": -2.03, "BEEF-vdW": -1.94}, {"member": "bare Pt(111)", "note": "At 5.00 molecules per nm².", "rev-vdW-DF2": -1.78, "r²SCAN+rVV10": -1.64, "optB88-vdW": -1.7, "BEEF-vdW": -1.54}, {"member": "bare Rh(111)", "note": "At 4.60 molecules per nm².", "rev-vdW-DF2": -1.15, "r²SCAN+rVV10": -0.93, "optB88-vdW": -1.07, "BEEF-vdW": -0.88}, {"member": "bare Ru(0001)", "note": "At 4.54 molecules per nm².", "rev-vdW-DF2": -1.24, "r²SCAN+rVV10": -1.1, "optB88-vdW": -1.16, "BEEF-vdW": -0.98}, {"member": "bare RuAl(110)", "note": "At 3.19 molecules per nm². The molecules have pulled 1 Al a cell out of the face, so they may go on to etch it.", "rev-vdW-DF2": -1.18, "r²SCAN+rVV10": -1.21, "optB88-vdW": -1.16, "BEEF-vdW": -1.1}, {"member": "bare Ta(110)", "note": "At 4.35 molecules per nm².", "rev-vdW-DF2": -2.16, "r²SCAN+rVV10": -2.36, "optB88-vdW": -2.11, "BEEF-vdW": -2.05}, {"member": "bare TiN(100)", "note": "At 4.48 molecules per nm².", "rev-vdW-DF2": 1.79, "r²SCAN+rVV10": 2.08, "optB88-vdW": 1.86, "BEEF-vdW": 1.97}, {"member": "bare W(110)", "note": "At 4.72 molecules per nm².", "rev-vdW-DF2": -1.74, "r²SCAN+rVV10": -1.76, "optB88-vdW": -1.67, "BEEF-vdW": -1.59}], "agreement": {"margin": 0.3, "all methods": {"on_each_member's_sign": {"agree": 14, "disagree": 0, "too_close_to_tell": 3}, "on_each_pair's_order": {"agree": 102, "disagree": 0, "too_close_to_tell": 34}}, "r²SCAN+rVV10 against rev-vdW-DF2": {"on_each_member's_sign": {"agree": 14, "disagree": 0, "too_close_to_tell": 3}, "on_each_pair's_order": {"agree": 102, "disagree": 0, "too_close_to_tell": 34}, "mean_difference": 0.0771, "mean_absolute_difference_as_percent_of_the_mean_size": 10.1, "mean_absolute_difference_in_changes_between_members_as_percent_of_their_mean_size": 17.1}, "optB88-vdW against rev-vdW-DF2": {"on_each_member's_sign": {"agree": 14, "disagree": 0, "too_close_to_tell": 3}, "on_each_pair's_order": {"agree": 102, "disagree": 0, "too_close_to_tell": 34}, "mean_difference": 0.0653, "mean_absolute_difference_as_percent_of_the_mean_size": 4.9, "mean_absolute_difference_in_changes_between_members_as_percent_of_their_mean_size": 2.4}, "BEEF-vdW against rev-vdW-DF2": {"on_each_member's_sign": {"agree": 14, "disagree": 0, "too_close_to_tell": 3}, "on_each_pair's_order": {"agree": 102, "disagree": 0, "too_close_to_tell": 34}, "mean_difference": 0.209, "mean_absolute_difference_as_percent_of_the_mean_size": 15.7, "mean_absolute_difference_in_changes_between_members_as_percent_of_their_mean_size": 8.7}}}]}